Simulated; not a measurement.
{"material": "P-3m1 BaMg₂Sb₂(0001) on Pnnm OsAs₂(010)", "family": "junctions of semiconductors and insulators", "design": {"substrate": "OsAs2", "film": "BaMg2Sb2", "fit": 1}, "method": "One abrupt interface between two stoichiometric slabs in vacuum, at 0 K, with the film strained to the substrate. Indices are on the axes of each space group's standard setting. Each crystal was relaxed beforehand in r²SCAN+rVV10 in VASP. The learned potential PET-MAD ranked its faces and endings, and with D3 chose the arrangement, and but for magnetic metals and some other magnets set the film's thinning and inner displacements and each slab's far face, which DFT holds as they are. r²SCAN+rVV10 in our DFT code (PAW, 480 eV, dipole correction) relaxed up to 6 Å on each side of the interface, and the same atoms of each slab alone, for up to three pairs of endings. The values are those of the pair with the highest work of separation less the cost of its two cuts, which is the potential's less what the bare slabs gain in DFT. Band edges are those of the unstrained bulk crystals in HSE06, plus any spin–orbit shift from r²SCAN in VASP, lined up by the atoms' potentials in each slab's middle, and followed to the interface along any field there.", "check_against_measurements": {"summary": "The valence offsets were compared with published measurements on 103 pairs, whatever face was measured, and the conduction offsets on 40, many of them derived from measured gaps. They were 0.91 and 0.93 eV off (root mean square). Half of the valence offsets were within 0.38 eV, but 19 missed by over 1 eV, and the worst by 3.9 eV. Sorted afterwards, those with a face that is said to be made neutral by a partly filled plane, or with a warning of a field, did no better than predicting no change, and those with a gap of over 6 eV were about 1.2 eV off. The work and the dipole are unchecked. About a fifth of the library was added after this comparison: most of its magnets, ordered alloys and semimetals, every crystal of over 24 atoms, and those with Pr, Nd or a noble gas.", "properties": {"valence offset": {"bar": "missed, with a mean error in a change of 0.92 eV, against a bar of 0.35 and 1.76 for predicting no change", "least_change_taken_as_resolved": "0.95 eV"}, "conduction offset": {"bar": "missed, with a mean error in a change of 0.70 eV, against a bar of 0.35 and 1.42 for predicting no change", "least_change_taken_as_resolved": "0.95 eV"}}}, "warnings": ["Nothing tests how far the two crystals would react in time, or whether this interface could be grown. Other faces, endings or oxygen contents can give very different values."], "substrate": {"formula": "OsAs2", "space_group": "Pnnm", "lattice_lengths_A": [5.411, 6.197, 3.027], "face": "(010)", "cells_in_the_ending": 1, "outer_planes_before_relaxing": "As, Os at 0.8 Å, As at 1.7 Å", "on_the_relaxed_bare_face": "each element's outermost atom lies at a depth of 0.0 Å for As and 1.0 Å for Os", "hse06_gap_eV": 1.25, "r2scan_rvv10_gap_without_spin_orbit_coupling_eV": 0.81, "spin_orbit_coupling_included": true, "bare_ionisation_energy_eV": 5.85, "bare_electron_affinity_eV": 4.59}, "film": {"formula": "BaMg2Sb2", "space_group": "P-3m1", "lattice_lengths_A": [4.776, 4.776, 8.149], "face": "(0001)", "cells_in_the_ending": 1, "outer_planes_before_relaxing": "Mg, Sb at 0.9 Å", "on_the_relaxed_bare_face": "each element's outermost atom lies at a depth of 0.0 Å for Mg, 0.6 Å for Sb and 2.9 Å for Ba", "note": "The lattice lengths are the unstrained crystal's, and the bare levels the strained film's.", "hse06_gap_eV": 1.17, "r2scan_rvv10_gap_without_spin_orbit_coupling_eV": 1.16, "spin_orbit_coupling_included": true, "bare_ionisation_energy_eV": 4.03, "bare_electron_affinity_eV": 2.86}, "fit": "6 cells of BaMg₂Sb₂(0001) on 7 of OsAs₂(010), with [1-100] along [10-2], in 114.7 Å² and 258 atoms; the film is strained by −0.1% and −3.2% in the plane and +1.1% along its normal", "values": {"valence_offset_eV": 0.69, "conduction_offset_eV": 0.6, "work_of_separation_J_per_m2": 0.78, "shortest_distance_across_A": 2.53, "interface_dipole_eV": -1.13, "alignment": "staggered (type II), with the lower conduction edge in OsAs₂ and the higher valence edge in BaMg₂Sb₂"}, "standard_errors": {}, "definitions": {"valence_offset_eV": "The film's valence edge less the substrate's.", "conduction_offset_eV": "The film's conduction edge less the substrate's.", "work_of_separation_J_per_m2": "The energy to part the interface into two relaxed slabs, with the film still strained.", "shortest_distance_across_A": "The shortest distance between an atom of the substrate and one of the film.", "interface_dipole_eV": "How far joining raises the film's levels against the substrate's, from where a common vacuum level puts them."}, "search": ["the learned potential PET-MAD, with D3's dispersion, relaxed 32 placings, and has a work of separation of 0.88 J/m² for this one", "OsAs₂ ends, before relaxing and in one cell of its face, in As, Os at 0.8 Å, As at 1.7 Å", "BaMg₂Sb₂ ends, before relaxing and in one cell of its face, in Mg, Sb at 0.9 Å"], "other_endings": [], "bonding": "shortest distance across 2.53 Å (Mg–As, the film's atom first); contacts within 1.17 times their covalent radii and 0.7 Å of both atoms' shortest: Mg–As 6.1 per nm² at 2.53–2.92 Å, Sb–As 0.9 per nm² at 2.72 Å, Mg–Os 3.5 per nm² at 2.81–3.20 Å", "structure": {"cell_A": [[-6.055, 5.411, 0.0], [-9.082, -10.822, 0.0], [0.0, 0.0, 61.44]], "symbols": "As Os As As Os As As Os As As Os As As Os As As Os As As Os As As Os As As Os As As Os As As Os As As Os As As Os As As Os As As Os As As Os As As Os As As Os As As Os As As Os As As Os As As Os As As Os As As Os As As Os As As Os As As Os As As Os As As Os As As Os As As Os As As Os As As Os As As Os As As Os As As Os As As Os As As Os As As Os As As Os As As Os As As Os As As Os As As Os As As Os As As Os As As Os As As Os As As Os As As Os As As Os As As Os As As Os As As Os As As Os As As Os As Mg Sb Ba Sb Mg Mg Sb Ba Sb Mg Mg Sb Ba Sb Mg Mg Sb Ba Sb Mg Mg Sb Ba Sb Mg Mg Sb Ba Sb Mg Mg Sb Ba Sb Mg Mg Sb Ba Sb Mg Mg Sb Ba Sb Mg Mg Sb Ba Sb Mg Mg Sb Ba Sb Mg Mg Sb Ba Sb Mg Mg Sb Ba Sb Mg Mg Sb Ba Sb Mg Mg Sb Ba Sb Mg Mg Sb Ba Sb Mg Mg Sb Ba Sb Mg Mg Sb Ba Sb Mg", "substrate_atoms": 168, "positions_from_the_learned_potential_A": [[-6.06, -6.35, 6.83], [-10.6, -2.62, 7.85], [-12.11, -4.45, 8.53], [-10.59, -1.79, 10.02], [-12.11, -5.4, 10.83], [-10.59, -3.66, 11.67], [-6.05, -6.33, 13.09], [-10.6, -2.71, 13.92], [-12.11, -4.49, 14.75], [-10.6, -1.78, 16.19], [-12.11, -5.41, 17.02], [-10.6, -3.63, 17.84], [-6.05, -6.33, 19.29], [-10.6, -2.71, 20.11], [-12.11, -4.49, 20.94], [-10.6, -1.78, 22.38], [-12.11, -5.41, 23.21], [-10.6, -3.63, 24.04], [-6.06, -6.35, 25.46], [-10.6, -2.69, 26.3], [-12.11, -4.49, 27.1], [-10.64, -1.68, 28.55], [-12.17, -5.34, 29.29], [-10.68, -3.58, 30.08], [-9.08, -0.94, 6.83], [-7.57, -2.62, 7.85], [-9.08, -4.45, 8.53], [-7.57, -1.79, 10.02], [-9.08, -5.4, 10.83], [-7.57, -3.66, 11.67], [-9.08, -0.92, 13.09], [-7.57, -2.71, 13.92], [-9.08, -4.49, 14.75], [-7.57, -1.78, 16.19], [-9.08, -5.41, 17.02], [-7.57, -3.63, 17.84], [-9.08, -0.92, 19.29], [-7.57, -2.71, 20.11], [-9.08, -4.49, 20.94], [-7.57, -1.78, 22.38], [-9.08, -5.41, 23.21], [-7.57, -3.63, 24.04], [-9.09, -0.93, 25.48], [-7.58, -2.69, 26.3], [-9.09, -4.48, 27.15], [-7.58, -1.73, 28.55], [-9.09, -5.33, 29.41], [-7.64, -3.56, 30.24], [-3.03, -0.94, 6.83], [-7.57, 2.79, 7.85], [-9.08, 0.96, 8.53], [-1.51, -1.79, 10.02], [-9.08, 0.01, 10.83], [-7.57, 1.75, 11.67], [-3.03, -0.92, 13.09], [-7.57, 2.71, 13.92], [-9.08, 0.92, 14.75], [-1.51, -1.78, 16.19], [-9.08, 0.0, 17.02], [-7.57, 1.78, 17.84], [-3.03, -0.92, 19.29], [-7.57, 2.71, 20.11], [-9.08, 0.92, 20.94], [-1.51, -1.78, 22.38], [-9.08, 0.0, 23.21], [-7.57, 1.78, 24.04], [-3.02, -0.95, 25.46], [-7.57, 2.69, 26.33], [-9.07, 0.92, 27.17], [-1.47, -1.73, 28.59], [-9.12, 0.07, 29.43], [-7.5, 1.74, 30.25], [-6.06, -0.94, 6.83], [-4.54, -2.62, 7.85], [-6.05, -4.45, 8.53], [-4.54, -1.79, 10.02], [-6.05, -5.4, 10.83], [-4.54, -3.66, 11.67], [-6.05, -0.92, 13.09], [-4.54, -2.71, 13.92], [-6.05, -4.49, 14.75], [-4.54, -1.78, 16.19], [-6.05, -5.41, 17.02], [-4.54, -3.63, 17.84], [-6.05, -0.92, 19.29], [-4.54, -2.71, 20.11], [-6.05, -4.49, 20.94], [-4.54, -1.78, 22.38], [-6.05, -5.41, 23.21], [-4.54, -3.63, 24.04], [-6.05, -0.95, 25.47], [-4.54, -2.7, 26.31], [-6.07, -4.47, 27.11], [-4.51, -1.7, 28.53], [-6.13, -5.29, 29.33], [-4.59, -3.58, 30.14], [-6.06, 4.47, 6.83], [-4.54, 2.79, 7.85], [-6.05, 0.96, 8.53], [-4.54, 3.62, 10.02], [-6.05, 0.01, 10.83], [-4.54, 1.75, 11.67], [-6.05, 4.49, 13.09], [-4.54, 2.71, 13.92], [-6.05, 0.92, 14.75], [-4.54, 3.63, 16.19], [-6.05, 0.0, 17.02], [-4.54, 1.78, 17.84], [-6.05, 4.49, 19.29], [-4.54, 2.71, 20.11], [-6.05, 0.92, 20.94], [-4.54, 3.63, 22.38], [-6.05, 0.0, 23.21], [-4.54, 1.78, 24.04], [-6.06, 4.46, 25.46], [-4.54, 2.7, 26.29], [-6.05, 0.91, 27.13], [-4.53, 3.64, 28.54], [-5.99, 0.03, 29.36], [-4.47, 1.77, 30.21], [-12.11, -6.35, 6.83], [-10.6, -8.03, 7.85], [-3.03, 0.96, 8.53], [-10.59, -7.2, 10.02], [-3.03, 0.01, 10.83], [-10.59, -9.07, 11.67], [-12.11, -6.33, 13.09], [-10.6, -8.12, 13.92], [-3.03, 0.92, 14.75], [-10.6, -7.19, 16.19], [-3.03, 0.0, 17.02], [-10.6, -9.04, 17.84], [-12.11, -6.33, 19.29], [-10.6, -8.12, 20.11], [-3.03, 0.92, 20.94], [-10.6, -7.19, 22.38], [-3.03, 0.0, 23.21], [-10.6, -9.04, 24.04], [-12.11, -6.36, 25.46], [-10.6, -8.1, 26.3], [-3.01, 0.93, 27.1], [-10.6, -7.14, 28.58], [-2.98, 0.05, 29.32], [-10.56, -9.05, 30.18], [-9.08, -6.35, 6.83], [-7.57, -8.03, 7.85], [-9.08, -9.86, 8.53], [-7.57, -7.2, 10.02], [-9.08, -10.82, 10.83], [-13.62, -3.66, 11.67], [-9.08, -6.33, 13.09], [-7.57, -8.12, 13.92], [-9.08, -9.9, 14.75], [-7.57, -7.19, 16.19], [0.0, 0.0, 17.02], [-13.62, -3.63, 17.84], [-9.08, -6.33, 19.29], [-7.57, -8.12, 20.11], [-9.08, -9.9, 20.94], [-7.57, -7.19, 22.38], [0.0, 0.0, 23.21], [-13.62, -3.63, 24.04], [-9.09, -6.33, 25.48], [-7.58, -8.09, 26.3], [-9.08, -9.9, 27.1], [-7.59, -7.12, 28.56], [-9.03, -10.75, 29.28], [-7.57, -9.0, 30.19], [-10.05, -1.45, 54.61], [-10.54, -4.13, 54.03], [-6.5, -7.74, 51.7], [-10.03, -1.41, 49.49], [-10.52, -4.09, 48.59], [-10.04, -1.43, 46.58], [-10.53, -4.12, 45.69], [-6.5, -7.72, 43.47], [-10.03, -1.41, 41.25], [-10.52, -4.09, 40.35], [-10.04, -1.43, 38.34], [-10.53, -4.12, 37.44], [-6.52, -7.68, 35.18], [-9.86, -1.31, 33.14], [-10.55, -3.98, 32.56], [-7.02, 2.16, 54.61], [-7.51, -0.53, 54.03], [-3.48, -4.13, 51.7], [-7.0, 2.2, 49.49], [-7.49, -0.49, 48.59], [-7.01, 2.18, 46.58], [-7.51, -0.51, 45.69], [-3.47, -4.11, 43.47], [-7.0, 2.2, 41.25], [-7.49, -0.49, 40.35], [-7.01, 2.18, 38.34], [-7.51, -0.51, 37.44], [-3.44, -4.06, 35.22], [-7.15, 2.44, 32.81], [-7.57, -1.1, 31.55], [-5.51, -2.35, 54.61], [-6.0, -5.03, 54.03], [-8.02, -3.23, 51.7], [-5.48, -2.31, 49.49], [-5.98, -5.0, 48.59], [-5.5, -2.33, 46.58], [-5.99, -5.02, 45.69], [-8.01, -3.21, 43.47], [-5.48, -2.31, 41.25], [-5.98, -5.0, 40.35], [-5.5, -2.33, 38.34], [-5.99, -5.02, 37.44], [-7.92, -3.24, 35.11], [-5.22, -2.34, 32.59], [-5.93, -5.26, 32.1], [-13.08, -5.06, 54.61], [-4.49, 3.08, 54.03], [-0.45, -0.52, 51.7], [-13.05, -5.02, 49.49], [-4.46, 3.12, 48.59], [-13.07, -5.04, 46.58], [-4.48, 3.1, 45.69], [-0.44, -0.51, 43.47], [-13.05, -5.02, 41.25], [-4.46, 3.12, 40.35], [-13.07, -5.04, 38.34], [-4.48, 3.1, 37.44], [-6.47, 4.87, 35.3], [-13.06, -5.06, 33.15], [-4.37, 3.08, 32.45], [-2.48, 1.26, 54.61], [-2.97, -1.43, 54.03], [-4.99, 0.38, 51.7], [-2.46, 1.3, 49.49], [-2.95, -1.39, 48.59], [-2.47, 1.28, 46.58], [-2.96, -1.41, 45.69], [-4.98, 0.4, 43.47], [-2.46, 1.3, 41.25], [-2.95, -1.39, 40.35], [-2.47, 1.28, 38.34], [-2.96, -1.41, 37.44], [-5.11, 0.35, 35.19], [-2.48, 1.38, 33.65], [-2.84, -0.79, 31.95], [-8.54, -5.96, 54.61], [-9.03, -8.64, 54.03], [-11.05, -6.84, 51.7], [-8.51, -5.92, 49.49], [-9.01, -8.6, 48.59], [-8.53, -5.94, 46.58], [-9.02, -8.62, 45.69], [-11.04, -6.82, 43.47], [-8.51, -5.92, 41.25], [-9.01, -8.6, 40.35], [-8.53, -5.94, 38.34], [-9.02, -8.62, 37.44], [-10.97, -6.72, 35.31], [-8.61, -5.98, 32.39], [-9.15, -8.73, 32.41]], "relaxed_positions_A": [[-6.06, -6.35, 6.83], [-10.6, -2.62, 7.85], [-12.11, -4.45, 8.53], [-10.59, -1.79, 10.02], [-12.11, -5.4, 10.83], [-10.59, -3.66, 11.67], [-6.05, -6.33, 13.09], [-10.6, -2.71, 13.92], [-12.11, -4.49, 14.75], [-10.6, -1.78, 16.19], [-12.11, -5.41, 17.02], [-10.6, -3.63, 17.84], [-6.05, -6.33, 19.29], [-10.6, -2.71, 20.11], [-12.11, -4.49, 20.94], [-10.6, -1.78, 22.38], [-12.11, -5.41, 23.21], [-10.6, -3.63, 24.04], [-6.05, -6.34, 25.48], [-10.59, -2.7, 26.3], [-12.12, -4.49, 27.1], [-10.6, -1.75, 28.56], [-12.15, -5.35, 29.27], [-10.63, -3.64, 30.13], [-9.08, -0.94, 6.83], [-7.57, -2.62, 7.85], [-9.08, -4.45, 8.53], [-7.57, -1.79, 10.02], [-9.08, -5.4, 10.83], [-7.57, -3.66, 11.67], [-9.08, -0.92, 13.09], [-7.57, -2.71, 13.92], [-9.08, -4.49, 14.75], [-7.57, -1.78, 16.19], [-9.08, -5.41, 17.02], [-7.57, -3.63, 17.84], [-9.08, -0.92, 19.29], [-7.57, -2.71, 20.11], [-9.08, -4.49, 20.94], [-7.57, -1.78, 22.38], [-9.08, -5.41, 23.21], [-7.57, -3.63, 24.04], [-9.08, -0.93, 25.49], [-7.57, -2.7, 26.32], [-9.08, -4.5, 27.12], [-7.55, -1.76, 28.59], [-9.09, -5.35, 29.31], [-7.61, -3.61, 30.22], [-3.03, -0.94, 6.83], [-7.57, 2.79, 7.85], [-9.08, 0.96, 8.53], [-1.51, -1.79, 10.02], [-9.08, 0.01, 10.83], [-7.57, 1.75, 11.67], [-3.03, -0.92, 13.09], [-7.57, 2.71, 13.92], [-9.08, 0.92, 14.75], [-1.51, -1.78, 16.19], [-9.08, 0.0, 17.02], [-7.57, 1.78, 17.84], [-3.03, -0.92, 19.29], [-7.57, 2.71, 20.11], [-9.08, 0.92, 20.94], [-1.51, -1.78, 22.38], [-9.08, 0.0, 23.21], [-7.57, 1.78, 24.04], [-3.03, -0.93, 25.48], [-7.58, 2.69, 26.34], [-9.07, 0.91, 27.18], [-1.53, -1.69, 28.56], [-9.1, 0.01, 29.42], [-7.53, 1.77, 30.16], [-6.06, -0.94, 6.83], [-4.54, -2.62, 7.85], [-6.05, -4.45, 8.53], [-4.54, -1.79, 10.02], [-6.05, -5.4, 10.83], [-4.54, -3.66, 11.67], [-6.05, -0.92, 13.09], [-4.54, -2.71, 13.92], [-6.05, -4.49, 14.75], [-4.54, -1.78, 16.19], [-6.05, -5.41, 17.02], [-4.54, -3.63, 17.84], [-6.05, -0.92, 19.29], [-4.54, -2.71, 20.11], [-6.05, -4.49, 20.94], [-4.54, -1.78, 22.38], [-6.05, -5.41, 23.21], [-4.54, -3.63, 24.04], [-6.04, -0.95, 25.48], [-4.53, -2.71, 26.33], [-6.05, -4.48, 27.16], [-4.51, -1.78, 28.62], [-6.01, -5.34, 29.35], [-4.51, -3.61, 30.31], [-6.06, 4.47, 6.83], [-4.54, 2.79, 7.85], [-6.05, 0.96, 8.53], [-4.54, 3.62, 10.02], [-6.05, 0.01, 10.83], [-4.54, 1.75, 11.67], [-6.05, 4.49, 13.09], [-4.54, 2.71, 13.92], [-6.05, 0.92, 14.75], [-4.54, 3.63, 16.19], [-6.05, 0.0, 17.02], [-4.54, 1.78, 17.84], [-6.05, 4.49, 19.29], [-4.54, 2.71, 20.11], [-6.05, 0.92, 20.94], [-4.54, 3.63, 22.38], [-6.05, 0.0, 23.21], [-4.54, 1.78, 24.04], [-6.06, 4.46, 25.46], [-4.54, 2.7, 26.3], [-6.05, 0.91, 27.15], [-4.55, 3.63, 28.56], [-6.0, 0.02, 29.36], [-4.5, 1.78, 30.28], [-12.11, -6.35, 6.83], [-10.6, -8.03, 7.85], [-3.03, 0.96, 8.53], [-10.59, -7.2, 10.02], [-3.03, 0.01, 10.83], [-10.59, -9.07, 11.67], [-12.11, -6.33, 13.09], [-10.6, -8.12, 13.92], [-3.03, 0.92, 14.75], [-10.6, -7.19, 16.19], [-3.03, 0.0, 17.02], [-10.6, -9.04, 17.84], [-12.11, -6.33, 19.29], [-10.6, -8.12, 20.11], [-3.03, 0.92, 20.94], [-10.6, -7.19, 22.38], [-3.03, 0.0, 23.21], [-10.6, -9.04, 24.04], [-12.12, -6.35, 25.47], [-10.61, -8.11, 26.3], [-3.03, 0.93, 27.12], [-10.61, -7.18, 28.58], [-3.01, 0.07, 29.36], [-10.55, -9.06, 30.25], [-9.08, -6.35, 6.83], [-7.57, -8.03, 7.85], [-9.08, -9.86, 8.53], [-7.57, -7.2, 10.02], [-9.08, -10.82, 10.83], [-13.62, -3.66, 11.67], [-9.08, -6.33, 13.09], [-7.57, -8.12, 13.92], [-9.08, -9.9, 14.75], [-7.57, -7.19, 16.19], [0.0, 0.0, 17.02], [-13.62, -3.63, 17.84], [-9.08, -6.33, 19.29], [-7.57, -8.12, 20.11], [-9.08, -9.9, 20.94], [-7.57, -7.19, 22.38], [0.0, 0.0, 23.21], [-13.62, -3.63, 24.04], [-9.09, -6.35, 25.47], [-7.55, -8.09, 26.3], [-9.07, -9.89, 27.09], [-7.56, -7.15, 28.56], [-9.07, -10.77, 29.25], [-7.6, -8.99, 30.22], [-10.35, -1.16, 54.77], [-10.84, -3.85, 54.19], [-6.81, -7.45, 51.86], [-10.33, -1.12, 49.65], [-10.82, -3.81, 48.75], [-10.34, -1.14, 46.74], [-10.84, -3.83, 45.85], [-6.8, -7.44, 43.63], [-10.33, -1.12, 41.41], [-10.82, -3.81, 40.51], [-10.34, -1.14, 38.5], [-10.84, -3.83, 37.61], [-6.8, -7.41, 35.37], [-10.33, -0.96, 32.62], [-10.86, -3.79, 32.65], [-7.32, 2.44, 54.77], [-7.82, -0.24, 54.19], [-3.78, -3.85, 51.86], [-7.3, 2.48, 49.65], [-7.8, -0.2, 48.75], [-7.32, 2.47, 46.74], [-7.81, -0.22, 45.85], [-3.77, -3.83, 43.63], [-7.3, 2.48, 41.41], [-7.8, -0.2, 40.51], [-7.32, 2.47, 38.5], [-7.81, -0.22, 37.61], [-3.75, -3.78, 35.29], [-7.39, 2.6, 32.74], [-7.67, -0.3, 32.07], [-5.81, -2.07, 54.77], [-6.3, -4.75, 54.19], [-8.32, -2.94, 51.86], [-5.79, -2.03, 49.65], [-6.28, -4.71, 48.75], [-5.8, -2.04, 46.74], [-6.3, -4.73, 45.85], [-8.31, -2.93, 43.63], [-5.79, -2.03, 41.41], [-6.28, -4.71, 40.51], [-5.8, -2.04, 38.5], [-6.3, -4.73, 37.61], [-8.3, -2.89, 35.34], [-5.73, -1.83, 33.23], [-6.33, -4.45, 32.37], [-13.38, -4.77, 54.77], [-4.79, 3.37, 54.19], [-0.75, -0.24, 51.86], [-13.36, -4.73, 49.65], [-4.77, 3.41, 48.75], [-13.37, -4.75, 46.74], [-4.78, 3.39, 45.85], [-0.74, -0.22, 43.63], [-13.36, -4.73, 41.41], [-4.77, 3.41, 40.51], [-13.37, -4.75, 38.5], [-4.78, 3.39, 37.61], [-6.78, 5.17, 35.46], [-13.36, -4.84, 33.33], [-4.6, 3.31, 32.47], [-2.78, 1.54, 54.77], [-3.28, -1.14, 54.19], [-5.29, 0.66, 51.86], [-2.76, 1.58, 49.65], [-3.25, -1.1, 48.75], [-2.77, 1.56, 46.74], [-3.27, -1.12, 45.85], [-5.28, 0.68, 43.63], [-2.76, 1.58, 41.41], [-3.25, -1.1, 40.51], [-2.77, 1.56, 38.5], [-3.27, -1.12, 37.61], [-5.32, 0.72, 35.45], [-2.73, 1.61, 33.65], [-3.29, -0.7, 32.05], [-8.84, -5.67, 54.77], [-9.33, -8.36, 54.19], [-11.35, -6.55, 51.86], [-8.82, -5.63, 49.65], [-9.31, -8.32, 48.75], [-8.83, -5.65, 46.74], [-9.32, -8.34, 45.85], [-11.34, -6.53, 43.63], [-8.82, -5.63, 41.41], [-9.31, -8.32, 40.51], [-8.83, -5.65, 38.5], [-9.32, -8.34, 37.61], [-11.28, -6.51, 35.47], [-8.8, -5.66, 33.01], [-9.33, -8.39, 32.5]], "largest_force_eV_per_A": 0.076}, "run_times": ["structure search with the learned potential PET-MAD and D3 (258 atoms): 324 s on 16 vCPUs (Intel Xeon).", "r²SCAN+rVV10 potentials and edges of a bulk crystal in our DFT code, 2 runs (5 to 6 atoms): 6 to 11 s each on 16 vCPUs (AMD EPYC, Intel Xeon).", "HSE06 band edges of a bulk crystal in our DFT code, 2 runs (5 to 6 atoms): 8 to 9 s each on 16 vCPUs (AMD EPYC).", "r²SCAN+rVV10 relaxation of a slab in our DFT code, 4 runs (90 to 258 atoms): 72 to 4,289 s each on 16 vCPUs (Intel Xeon).", "r²SCAN+rVV10 single point of a slab in our DFT code (258 atoms): 372 s on 60 vCPUs (Intel Xeon).", "r²SCAN+rVV10 single point of a slab in our DFT code, 2 runs (90 to 168 atoms): 123 to 1,209 s each on 16 vCPUs (Intel Xeon)."]}